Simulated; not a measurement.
{"property": "how strain changes a point defect's energies", "host": "wurtzite AlN", "formula": "AlN", "defect": "Sc on a site of Al paired with a vacancy of Al", "symbol": "Sc_Al–v_Al", "method": "Plane-wave PAW DFT, in a supercell of 300 sites with one k-point at Γ, Gaussian smearing of 0.01 eV and no symmetry, at 0 K and without vibrations, dispersion or spin–orbit coupling. Each charge starts from its own lowest site, structure and spin, which a search of many sites, rebonded shapes and random moves had found in r²SCAN and HSE06, without strain and with an older build. HSE06 relaxed the atoms to 0.005 eV/Å without strain, and to 0.01 at each strain of the series. DD-r²SCAN and r²SCAN each moved the atoms again, without strain. Each method has its own lattice and elastic constants, and its cutoff's middle is 510 eV in HSE06, 570 eV in DD-r²SCAN and 570 eV in r²SCAN. DD-r²SCAN is a dielectric-dependent global hybrid on r²SCAN, whose 23.6% of exact exchange is the inverse of r²SCAN's optical permittivity. G₀W₀ gives only the slope of the host's gap, on r²SCAN's orbitals and lattice and among 6×6×2 k-points, and warned that its gap or screening isn't converged. Each relaxed cell was searched for lower electronic states, with an open shell's net spin held. A strained one starts from the unstrained structure and magnetic order, so another form may come lower under strain. Dipoles come from the stress less the perfect supercell's, averaged over the defect's own symmetry. Charged formation energies have Kumagai and Oba's correction, with r²SCAN's static permittivity and its slope in the strain. Their dipoles take the band edge's own slope, in place of the program's estimated offset.", "known_error": "Against measurements, and as a share of their mean size, HSE06 missed the volumes of 12 dopants in Si, Ge, GaAs and diamond by 20% on average, the pressure shifts of 16 levels in Si, Ge, GaAs and InP by 19%, and the traceless dipoles of 6 defects in Si and diamond by 26%, with every clear sign right. Most of those levels' shifts are largely the band's own. No other host was checked, and so no oxide or nitride.", "definitions": "Strain and stress are positive in tension. The conventional cell's a lies along x and its b in the plane of x and y, and tensors are listed as xx, yy, zz, yz, xz and xy. The elastic dipole is minus the formation energy's slope in the strain, with the atoms' chemical potentials fixed. The relaxation volume is that energy's slope in the pressure, where 1 Å³ is 6.24 meV/GPa. It's the crystal's change of volume at a fixed number of sites. An atom's listed neighbours are only its nearest, and may leave out bonds that are over about a tenth longer. So these volumes and the series leave out the new site that a vacancy's atom may take elsewhere, which its formation volume and enthalpy would include. A charged defect's values depend on where its electrons go, and have the Fermi level tied to the valence band's top unless they name the conduction band. Where a strain splits either edge, dipoles and slopes take its mean, while the series takes the highest valence state and the lowest conduction one. Under biaxial strain the crystal is a film on the named plane with a free face, and under uniaxial stress a bar along the named direction with free sides, both by linear elasticity. Slopes are for the printed orientation under each equivalent plane or direction. The series takes at each sign the one that lowers the energy most, as if the defect could turn. Each charge is oriented and turned by itself, so the difference of two charges' printed slopes needn't be a level's. The values hold only for the printed form and its copies under the host's symmetry. Any form on an unlike site or along an unlike bond (basal instead of along c, or the reverse) wasn't strained, though it can lie close in energy and have slopes of the other sign.", "notes": ["By the search it can also take the charge 0 and +1, at which it wasn't strained."], "host_crystal": {"space_group": "P6_3mc", "a_b_c_Å": {"HSE06": [3.105, 3.105, 4.968], "DD-r²SCAN": [3.094, 3.094, 4.951], "r²SCAN": [3.107, 3.107, 4.979]}, "volume_per_atom_Å3": {"HSE06": 10.37, "DD-r²SCAN": 10.26, "r²SCAN": 10.41}, "bulk_modulus_GPa": {"HSE06": 212, "DD-r²SCAN": 220, "r²SCAN": 210}, "elastic_constants_in_HSE06_GPa": {"C11": 406, "C12": 140, "C13": 110, "C33": 381, "C44": 123, "C66": 133}, "band_gap_eV": {"HSE06": 5.62, "DD-r²SCAN": 6.79, "r²SCAN": 4.91}, "gap_under_pressure_meV_per_GPa": {"HSE06": 43.7, "DD-r²SCAN": 43.8, "r²SCAN": 42.1, "G₀W₀": 47.5}, "dipole_to_add_per_unit_charge_for_the_conduction_band_in_HSE06_eV": [12.2, 12.2, 4.4, 0.0, 0.0, 0.0]}, "states": [{"charge": -1, "net_spin_μB": 2, "structure_in_HSE06": {"point_group_within_0.04_Å": "m", "in_words": "One Sc has 4 N at 1.96 to 2.21 Å, and lies 0.32 Å from a site of Al, which in the perfect crystal has 4 neighbours at a mean 1.89 Å. A site of Al, which in the perfect crystal has 4 neighbours at a mean 1.89 Å, is empty, with 4 N at 2.01 to 2.15 Å from its middle. The largest moments, in μB, are 0.70 on N, 0.70 on N and 0.13 on N.", "nearest_atoms_Å": ["Sc -0.74 -0.42 1.09", "N 0.95 0.55 0.91", "N -0.98 -0.57 -1.61", "N -2.53 0.53 0.75", "N -0.80 -2.46 0.75", "N 0.74 2.47 -1.75", "N 2.51 -0.59 -1.75", "N -0.81 -0.47 3.29"]}, "Bader_charges_and_volumes_in_HSE06": "Sc +1.95 e and 9.0 Å³; the perfect host's Al +2.48 e and 3.7 Å³; the perfect host's N -2.48 e and 17.0 Å³", "elastic_dipole_eV": {"HSE06": [21.6, 21.5, 0.0, 1.5, 2.6, 0.2], "DD-r²SCAN": [22.5, 22.4, 0.3, 1.6, 2.8, 0.0], "r²SCAN": [21.1, 20.5, -1.5, 1.5, 2.6, 0.5]}, "relaxation_volume_Å3": {"HSE06": 10.1, "DD-r²SCAN": 10.3, "r²SCAN": 9.5}, "relaxation_volume_with_the_Fermi_level_at_the_conduction_band_Å3": {"HSE06": 3.2, "DD-r²SCAN": 3.2, "r²SCAN": 2.7}, "slopes_of_the_formation_energy": {"meV_per_%_of_biaxial_strain": {"(0 0 1)": {"HSE06": -431, "DD-r²SCAN": -447, "r²SCAN": -424}}, "meV_per_%_of_strain_under_uniaxial_stress": {"[1 0 0], [1 1 0]": {"HSE06": -154, "DD-r²SCAN": -159, "r²SCAN": -155}, "[0 1 0]": {"HSE06": -151, "DD-r²SCAN": -159, "r²SCAN": -143}}}}, {"charge": -2, "net_spin_μB": 1, "structure_in_HSE06": {"point_group_within_0.04_Å": "1", "in_words": "One Sc has 4 N at 1.93 to 2.22 Å, and lies 0.32 Å from a site of Al, which in the perfect crystal has 4 neighbours at a mean 1.89 Å. A site of Al, which in the perfect crystal has 4 neighbours at a mean 1.89 Å, is empty, with 4 N at 2.07 to 2.18 Å from its middle. The host's other largest moves are N by 0.35 Å. The largest moments, in μB, are 0.71 on N.", "nearest_atoms_Å": ["Sc -0.74 -0.43 1.09", "N 0.92 0.55 1.08", "N -0.99 -0.56 -1.60", "N -2.54 0.55 0.75", "N -0.80 -2.47 0.74", "N 2.46 -0.55 -1.73", "N 0.74 2.48 -1.76", "N -0.83 -0.48 3.31"]}, "Bader_charges_and_volumes_in_HSE06": "Sc +1.94 e and 9.1 Å³", "elastic_dipole_eV": {"HSE06": [28.1, 26.7, -5.6, 1.5, 1.9, -0.5], "DD-r²SCAN": [29.1, 27.7, -5.9, 1.6, 2.0, -0.6], "r²SCAN": [27.2, 25.5, -6.1, 1.6, 1.8, -0.2]}, "relaxation_volume_Å3": {"HSE06": 11.3, "DD-r²SCAN": 11.2, "r²SCAN": 10.8}, "relaxation_volume_with_the_Fermi_level_at_the_conduction_band_Å3": {"HSE06": -2.7, "DD-r²SCAN": -2.8, "r²SCAN": -2.6}, "slopes_of_the_formation_energy": {"meV_per_%_of_biaxial_strain": {"(0 0 1)": {"HSE06": -580, "DD-r²SCAN": -601, "r²SCAN": -561}}, "meV_per_%_of_strain_under_uniaxial_stress": {"[1 0 0]": {"HSE06": -215, "DD-r²SCAN": -223, "r²SCAN": -211}, "[1 1 0]": {"HSE06": -195, "DD-r²SCAN": -203, "r²SCAN": -192}, "[0 1 0]": {"HSE06": -207, "DD-r²SCAN": -216, "r²SCAN": -197}}}}, {"charge": -3, "net_spin_μB": 0, "structure_in_HSE06": {"point_group_within_0.1_Å": "m", "in_words": "One Sc has 3 N at 1.93 to 2.07 Å and 1 N at 2.24 Å, and lies 0.35 Å from a site of Al, which in the perfect crystal has 4 neighbours at a mean 1.89 Å. A site of Al, which in the perfect crystal has 4 neighbours at a mean 1.89 Å, is empty, with 3 N at 2.07 to 2.10 Å and 1 N at 2.39 Å from its middle. The host's other largest moves are N by 0.52 Å and Al by 0.31 Å.", "nearest_atoms_Å": ["Sc -0.75 -0.43 1.07", "N 0.92 0.53 1.31", "N -2.54 0.55 0.77", "N -0.79 -2.47 0.77", "N -1.00 -0.58 -1.56", "N 0.74 2.43 -1.71", "N 2.48 -0.57 -1.71", "N -0.86 -0.49 3.31", "Al 0.76 0.44 3.59"]}, "Bader_charges_and_volumes_in_HSE06": "Sc +1.95 e and 9.1 Å³", "elastic_dipole_eV": {"HSE06": [33.9, 35.2, -14.0, 1.2, 2.1, -1.1], "DD-r²SCAN": [35.1, 36.4, -14.6, 1.3, 2.2, -1.2], "r²SCAN": [33.1, 34.5, -14.5, 1.2, 2.0, -1.1]}, "relaxation_volume_Å3": {"HSE06": 12.3, "DD-r²SCAN": 12.2, "r²SCAN": 12.0}, "relaxation_volume_with_the_Fermi_level_at_the_conduction_band_Å3": {"HSE06": -8.7, "DD-r²SCAN": -8.9, "r²SCAN": -8.3}, "slopes_of_the_formation_energy": {"meV_per_%_of_biaxial_strain": {"(0 0 1)": {"HSE06": -771, "DD-r²SCAN": -797, "r²SCAN": -756}}, "meV_per_%_of_strain_under_uniaxial_stress": {"[1 0 0], [1 1 0]": {"HSE06": -265, "DD-r²SCAN": -275, "r²SCAN": -261}, "[0 1 0]": {"HSE06": -290, "DD-r²SCAN": -301, "r²SCAN": -287}}}}], "levels": [{"transition": "(-1/-2)", "above_the_valence_band_eV": {"HSE06": 2.42, "DD-r²SCAN": 3.0, "r²SCAN": 1.94}, "growth_of_its_distance_from_the_valence_band_meV_per_GPa": {"HSE06": 7, "DD-r²SCAN": 6, "r²SCAN": 9}, "growth_of_its_distance_from_the_conduction_band_meV_per_GPa": {"HSE06": 36, "DD-r²SCAN": 38, "r²SCAN": 34}}, {"transition": "(-2/-3)", "above_the_valence_band_eV": {"HSE06": 2.8, "DD-r²SCAN": 3.39, "r²SCAN": 2.33}, "growth_of_its_distance_from_the_valence_band_meV_per_GPa": {"HSE06": 6, "DD-r²SCAN": 6, "r²SCAN": 7}, "growth_of_its_distance_from_the_conduction_band_meV_per_GPa": {"HSE06": 38, "DD-r²SCAN": 38, "r²SCAN": 35}}], "agreement_of_the_methods": "Each of the defect's volumes and slopes has 3 methods. Of the 20 that aren't close to zero, they agree on every sign, and their range is a median 6% of the largest size. They agree on the order of the charges' volumes.", "series_in_HSE06": {"hydrostatic_pressure": {"volume_change_%": [-1.5, 0.0, 1.5], "pressure_GPa": [3.27, 0.0, -3.08], "band_gap_eV": [5.761, 5.623, 5.485], "charge_-1": {"change_in_formation_energy_meV": [192, 0, -208], "mean_distance_from_Sc_to_its_3_nearest_N_Å": [2.022, 2.028, 2.035], "mean_distance_from_an_empty_site_of_Al_to_its_neighbours_Å": [2.052, 2.087, 2.121]}, "charge_-2": {"change_in_formation_energy_meV": [216, 0, -229], "mean_distance_from_Sc_to_its_3_nearest_N_Å": [2.014, 2.021, 2.029], "mean_distance_from_an_empty_site_of_Al_to_its_neighbours_Å": [2.092, 2.121, 2.151]}, "charge_-3": {"change_in_formation_energy_meV": [233, 0, -247], "mean_distance_from_Sc_to_its_3_nearest_N_Å": [2.015, 2.022, 2.029], "mean_distance_from_an_empty_site_of_Al_to_its_neighbours_Å": [2.14, 2.166, 2.192]}, "(-1/-2)_above_the_valence_band_eV": [2.441, 2.417, 2.396], "(-2/-3)_above_the_valence_band_eV": [2.814, 2.798, 2.779]}, "biaxial_strain_on_(0 0 1)": {"strain_%": [-2.0, -1.0, 0.0, 1.0, 2.0], "stress_GPa": [-10.51, -5.05, 0.0, 4.65, 8.92], "volume_change_per_unit_strain": 1.42, "band_gap_eV": [6.014, 5.84, 5.623, 5.405, 5.189], "rise_of_the_valence_top_beyond_its_mean_slope_meV": [28, -2, 0, -4, -15], "charge_-1": {"change_in_formation_energy_meV": [747, 414, 0, -444, -906], "mean_distance_from_Sc_to_its_3_nearest_N_Å": [2.001, 2.014, 2.028, 2.043, 2.058], "mean_distance_from_an_empty_site_of_Al_to_its_neighbours_Å": [2.024, 2.056, 2.087, 2.119, 2.15]}, "charge_-2": {"change_in_formation_energy_meV": [1023, 566, 0, -590, -1195], "mean_distance_from_Sc_to_its_3_nearest_N_Å": [1.994, 2.007, 2.021, 2.037, 2.053], "mean_distance_from_an_empty_site_of_Al_to_its_neighbours_Å": [2.051, 2.086, 2.121, 2.159, 2.199]}, "charge_-3": {"change_in_formation_energy_meV": [1394, 767, 0, -770, -1534], "mean_distance_from_Sc_to_its_3_nearest_N_Å": [1.991, 2.005, 2.022, 2.038, 2.054], "mean_distance_from_an_empty_site_of_Al_to_its_neighbours_Å": [2.088, 2.13, 2.166, 2.193, 2.218]}, "(-1/-2)_above_the_valence_band_eV": [2.693, 2.569, 2.417, 2.271, 2.128], "(-2/-3)_above_the_valence_band_eV": [3.169, 2.999, 2.798, 2.617, 2.459]}, "uniaxial_stress_along_[1 0 0]_unless_another_is_named": {"strain_%": [-1.0, 0.0, 1.0], "stress_GPa": [-3.53, 0.0, 3.35], "volume_change_per_unit_strain": 0.51, "band_gap_eV": [5.698, 5.623, 5.544], "charge_-1": {"direction": ["[0 1 0]", null, "[1 0 0]"], "change_in_formation_energy_meV": [142, 0, -162], "mean_distance_from_Sc_to_its_3_nearest_N_Å": [2.024, 2.028, 2.034], "mean_distance_from_an_empty_site_of_Al_to_its_neighbours_Å": [2.07, 2.087, 2.096]}, "charge_-2": {"direction": ["[1 1 0]", null, "[1 0 0]"], "change_in_formation_energy_meV": [186, 0, -221], "mean_distance_from_Sc_to_its_3_nearest_N_Å": [2.016, 2.021, 2.026], "mean_distance_from_an_empty_site_of_Al_to_its_neighbours_Å": [2.109, 2.121, 2.132]}, "charge_-3": {"direction": ["[1 0 0]", null, "[0 1 0]"], "change_in_formation_energy_meV": [258, 0, -296], "mean_distance_from_Sc_to_its_3_nearest_N_Å": [2.016, 2.022, 2.028], "mean_distance_from_an_empty_site_of_Al_to_its_neighbours_Å": [2.156, 2.166, 2.176]}, "(-1/-2)_above_the_valence_band_eV": [2.462, 2.417, 2.358], "(-2/-3)_above_the_valence_band_eV": [2.869, 2.798, 2.723]}}, "run_times": ["HSE06 relaxation and search for lower states of the perfect supercell, in the DFT code (300 atoms): 30 s on one H100.", "HSE06 relaxation and search for lower states, in the DFT code, 3 runs (299 atoms): 34 to 37 s each on one H100.", "HSE06 relaxations and searches for lower states under strain of the perfect supercell, in the DFT code, 5 runs (300 atoms): 50 to 97 s each on one H200.", "HSE06 relaxations and searches for lower states under strain, in the DFT code, 3 runs (299 atoms): 204 to 224 s each on one H100.", "DD-r²SCAN relaxation and search for lower states of the perfect supercell, in the DFT code (300 atoms): 43 s on one H200.", "DD-r²SCAN relaxation and search for lower states, in the DFT code, 3 runs (299 atoms): 48 to 66 s each on one H100.", "r²SCAN relaxation and search for lower states of the perfect supercell, in the DFT code (300 atoms): 66 s on 16 vCPUs (AMD EPYC).", "r²SCAN relaxation and search for lower states, in the DFT code, 3 runs (299 atoms): 205 to 361 s each on 16 vCPUs (AMD EPYC 9755)."]}